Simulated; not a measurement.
{"title": "N (adatom) + P (top layer) → N (top layer) + P (adatom), on InP(110)", "sort": "incorporation of an adatom", "process": "epitaxy on InP from the vapour, or its doping, pretreatment or contamination", "equation": "N (adatom) + P (top layer) → N (top layer) + P (adatom)", "surface": "InP(110): unreconstructed, and the face of cleavage rather than the usual one of growth. It is clean.", "series": [{"series": "incorporation of an adatom, as the dopant changes (its sublattice: anion sites; crystal: InP; face: (110); cover: none)", "what_changes": "the dopant", "here": "N"}, {"series": "incorporation of an adatom, as the crystal changes (dopant: N; its sublattice: anion sites; face: (110); cover: none)", "what_changes": "the crystal", "here": "InP"}], "method": {"slab": "The slab has 5 atomic layers, and was built at the bulk's r²SCAN+rVV10 lattice constants. Its lowest layer is held, as is the underside's ending of H. The top's reconstruction and cover were chosen, and weren't tested against others. For this record DFT relaxed all but the 24 held atoms of the slab's 73 (In₃₀P₃₀NH₁₂), in a periodic cell of 12.49 by 11.77 Å at 90° (1.47 nm²) that is 22.5 Å high.", "dft": "Plane-wave PAW DFT in our DFT code, with a cutoff of 510 eV (around which the plane waves fade out), a 2×2 mesh of k-points shifted from Γ by 0.5 and 0.5 of a step, Gaussian smearing of 0.02 eV and a dipole correction. Structures were converged on r²SCAN+rVV10's own forces, to 0.03 eV/Å unless a doubt says otherwise, by our optimiser, in which a learned potential only chooses the next point. Each energy is then a single point with a search for lower electronic states, magnetic ones included. The values in HSE06-D3(BJ), rev-vdW-DF2 and RPBE are such single points on r²SCAN+rVV10's structures, and not those methods' own minima or saddles. RPBE has no dispersion term, so can put a state that dispersion binds, as it does a large adsorbed molecule, far too high.", "search": "Where a state's sites or forms were searched, that was done with the potential PET-MAD (PET-MAD-S 1.6, learned from r²SCAN without spin), with D3(BJ) added. DFT relaxed the lowest few, and its lowest is given, passing over any that were seen to have split or swapped atoms. A lower form may exist."}, "known_errors": ["This sort of energy hasn't been checked against measurements.", "On our structures, mostly of non-metals, VASP's single points repeated 133 of r²SCAN+rVV10's barriers to 0.008 eV on average (1% of their mean size), and 159 reaction energies to 0.012 eV (1%). A finer k-mesh moved such values by under 0.01 eV on average (under 1%), and by 0.17 eV at most.", "Energies are electronic ones, extrapolated to no smearing, with no zero-point, thermal or entropy terms and no spin–orbit coupling. They hold for this slab and coverage, and the slab's size wasn't varied for this case."], "doubts": ["Some of these results are doubtful; see the notes after them."], "values": [{"quantity": "incorporation energy", "definition": "The change in energy as an adatom of N and one P atom of the top layer swap roles, which is negative where that is favoured. Each adatom is in the lowest place that was found near the site, other than those in which it enters the lattice, which can be lower. The displaced atom is kept out of the dopant's own bonds, where it can lie lower. No path between the two was calculated.", "eV": {"r²SCAN+rVV10": 0.32, "HSE06-D3(BJ)": 0.41, "rev-vdW-DF2": 0.34, "RPBE": 0.34}, "agreement": "The slab's 3 methods with dispersion agree on the sign, and span 0.09 eV, or 28% of r²SCAN+rVV10's value. RPBE, without dispersion, has the same sign as r²SCAN+rVV10."}], "states": {"about": "All of these are r²SCAN+rVV10's, unless a key names another method. An atom's number is its place in the cell, and a bonded neighbour is any atom within about 1.3 times the sum of the covalent radii, which at a saddle can be a mere contact. Atoms' moments are Hirshfeld's. A slab's gap and edges are those of the whole thin slab at its k-points, surface states and underside included, so they aren't the material's own. Those points omit Γ, so they can overstate even the slab's gap, and serve only to compare states. The dipole is the whole cell's, and is positive where its positive end is on top.", "each": [{"state": "N as an adatom", "formula": "In₃₀P₃₀NH₁₂", "forms_relaxed_by_dft": 1, "bonded_neighbours_Å": {"N73": "P4 1.61, In8 2.06", "P4": "N73 1.61, In7 2.52, In16 2.67"}, "bader_charges_e": {"N73": -1.57, "P4": 0.59}, "moments_muB": {"cell": 1.0, "N73": 0.44, "P4": 0.24}, "gap_eV": {"r²SCAN+rVV10": 1.1, "HSE06-D3(BJ)": 1.63}, "band_edges_from_the_vacuum_eV": {"r²SCAN+rVV10": {"highest_filled": -5.22, "lowest_empty": -4.12}, "HSE06-D3(BJ)": {"highest_filled": -5.46, "lowest_empty": -3.83}}, "dipole_e_Å": -0.1, "positions_Å": "P4 1.82 4.33 16.15; In7 -0.32 5.42 15.37; In8 4.52 5.71 15.48; In16 2.09 2.97 13.86; N73 2.75 5.58 16.53"}, {"state": "N in the top layer, and the P atom that it displaced as an adatom nearby", "formula": "In₃₀P₃₀NH₁₂", "forms_relaxed_by_dft": 5, "bonded_neighbours_Å": {"P73": "P6 2.15, In9 2.49", "N4": "In7 2.06, In8 2.06, In16 2.13"}, "bader_charges_e": {"P73": -0.29, "N4": -1.44}, "moments_muB": {"cell": 1.0, "P73": 0.62, "P6": 0.14}, "gap_eV": {"r²SCAN+rVV10": 1.19, "HSE06-D3(BJ)": 1.67}, "band_edges_from_the_vacuum_eV": {"r²SCAN+rVV10": {"highest_filled": -5.29, "lowest_empty": -4.09}, "HSE06-D3(BJ)": {"highest_filled": -5.52, "lowest_empty": -3.84}}, "dipole_e_Å": -0.04, "positions_Å": "N4 2.27 4.29 15.26; P6 -1.57 4.02 16.07; In7 0.45 5.24 15.22; In8 -8.40 5.27 15.17; In9 -4.50 5.69 15.65; In16 2.14 2.83 13.70; P73 -2.40 5.79 16.98"}]}, "notes_on_the_results": {"doubts": ["The slab is bonded otherwise in the state “N in the top layer, and the P atom that it displaced as an adatom nearby” than in “N as an adatom” (P6–In9 parted), so the energy between them includes that rebuilding."]}, "run_times": ["relaxations with the learned potential PET-MAD and D3(BJ), 2 runs (73 atoms): 83 to 183 s each on 8 vCPUs (AMD EPYC, Intel Xeon).", "r²SCAN+rVV10 relaxation in our DFT code, with the learned potential PET-MAD choosing the steps, 6 runs (73 atoms): 195 to 454 s each on 16 vCPUs (AMD EPYC, Intel Xeon).", "r²SCAN+rVV10 single point in our DFT code, with a search for lower electronic states, 6 runs (73 atoms): 90 to 267 s each on 16 vCPUs (AMD EPYC, Intel Xeon).", "rev-vdW-DF2 single point in our DFT code, with a search for lower electronic states, 2 runs (73 atoms): 89 to 138 s each on 16 vCPUs (AMD EPYC, Intel Xeon).", "RPBE single point in our DFT code, with a search for lower electronic states, 2 runs (73 atoms): 93 to 393 s each on 16 vCPUs (Intel Xeon).", "HSE06-D3(BJ) single point in our DFT code, with a search for lower electronic states (73 atoms): 599 s on 16 vCPUs (Intel Xeon 6975P-C).", "HSE06-D3(BJ) single point in our DFT code, with a search for lower electronic states (73 atoms): 21 s on one H100."]}